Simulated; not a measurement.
{"material": "R-3c Al₂O₃(11-23) on Pna2₁ CdP₂(100)", "family": "junctions of semiconductors and insulators", "design": {"substrate": "CdP2", "film": "Al2O3", "fit": 1}, "method": "One abrupt interface between two stoichiometric slabs in vacuum, at 0 K, with the film strained to the substrate. Indices are on the axes of each space group's standard setting. Each crystal was relaxed beforehand in r²SCAN+rVV10 in VASP. The learned potential PET-MAD ranked its faces and endings, and with D3 chose the arrangement, and but for magnetic metals and some other magnets set the film's thinning and inner displacements and each slab's far face, which DFT holds as they are. r²SCAN+rVV10 in our DFT code (PAW, 480 eV, dipole correction) relaxed up to 6 Å on each side of the interface, and the same atoms of each slab alone, for up to three pairs of endings. The values are those of the pair with the highest work of separation less the cost of its two cuts, which is the potential's less what the bare slabs gain in DFT. Band edges are those of the unstrained bulk crystals in HSE06, plus any spin–orbit shift from r²SCAN in VASP, lined up by the atoms' potentials in each slab's middle, and followed to the interface along any field there.", "check_against_measurements": {"summary": "The valence offsets were compared with published measurements on 103 pairs, whatever face was measured, and the conduction offsets on 40, many of them derived from measured gaps. They were 0.91 and 0.93 eV off (root mean square). Half of the valence offsets were within 0.38 eV, but 19 missed by over 1 eV, and the worst by 3.9 eV. Sorted afterwards, those with a face that is said to be made neutral by a partly filled plane, or with a warning of a field, did no better than predicting no change, and those with a gap of over 6 eV were about 1.2 eV off. The work and the dipole are unchecked. About a fifth of the library was added after this comparison: most of its magnets, ordered alloys and semimetals, every crystal of over 24 atoms, and those with Pr, Nd or a noble gas.", "properties": {"valence offset": {"bar": "missed, with a mean error in a change of 0.92 eV, against a bar of 0.35 and 1.76 for predicting no change", "least_change_taken_as_resolved": "0.95 eV"}, "conduction offset": {"bar": "missed, with a mean error in a change of 0.70 eV, against a bar of 0.35 and 1.42 for predicting no change", "least_change_taken_as_resolved": "0.95 eV"}}}, "known_limit": "Our DFT code often warns that a k-mesh, which is shifted off Γ, lacks the crystal's symmetry. For 107 bulk crystals with that warning, the HSE06 gaps were within 0.1 eV of VASP's. Its effect on the slabs is untested.", "warnings": ["Nothing tests how far the two crystals would react in time, or whether this interface could be grown. Other faces, endings or oxygen contents can give very different values."], "caution": "Some of these results are doubtful; see the notes after them.", "substrate": {"formula": "CdP2", "space_group": "Pna2_1", "lattice_lengths_A": [9.919, 5.402, 5.17], "face": "(100)", "cells_in_the_ending": 1, "outer_planes_before_relaxing": "Cd, P at 0.3 Å, P₂ at 1.5 Å, P at 2.7 Å", "on_the_relaxed_bare_face": "each element's outermost atom lies at a depth of 0.0 Å for P and 0.3 Å for Cd", "hse06_gap_eV": 2.12, "r2scan_rvv10_gap_without_spin_orbit_coupling_eV": 1.6, "spin_orbit_coupling_included": true, "bare_ionisation_energy_eV": 5.06, "bare_electron_affinity_eV": 2.94}, "film": {"formula": "Al2O3", "space_group": "R-3c", "lattice_lengths_A": [4.749, 4.749, 12.952], "face": "(11-23)", "cells_in_the_ending": 1, "outer_planes_before_relaxing": "Al, AlO₃ at 0.8 Å, AlO₃ at 1.1 Å, Al₂ at 2.0 Å (the cut goes through a plane of Al₂, and leaves it partly filled, with Al)", "on_the_relaxed_bare_face": "each element's outermost atom lies at a depth of 0.0 Å for O and 0.3 Å for Al", "note": "The lattice lengths are the unstrained crystal's, and the bare levels the strained film's.", "hse06_gap_eV": 8.2, "r2scan_rvv10_gap_without_spin_orbit_coupling_eV": 7.18, "spin_orbit_coupling_included": false, "bare_ionisation_energy_eV": 8.22, "bare_electron_affinity_eV": 0.03}, "fit": "2 cells of Al₂O₃(11-23) on 3 of CdP₂(100), with [01-1-1] along [001], in 83.8 Å² and 232 atoms; the film is strained by +4.0% and −0.6% in the plane and −0.9% along its normal", "values": {"valence_offset_eV": -3.03, "conduction_offset_eV": 3.04, "work_of_separation_J_per_m2": 0.74, "shortest_distance_across_A": 2.23, "interface_dipole_eV": 0.13, "alignment": "straddling (type I), with the lower conduction edge in CdP₂ and the higher valence edge in CdP₂"}, "standard_errors": {}, "definitions": {"valence_offset_eV": "The film's valence edge less the substrate's.", "conduction_offset_eV": "The film's conduction edge less the substrate's.", "work_of_separation_J_per_m2": "The energy to part the interface into two relaxed slabs, with the film still strained.", "shortest_distance_across_A": "The shortest distance between an atom of the substrate and one of the film.", "interface_dipole_eV": "How far joining raises the film's levels against the substrate's, from where a common vacuum level puts them."}, "search": ["the learned potential PET-MAD, with D3's dispersion, relaxed 32 placings, and has a work of separation of 0.80 J/m² for this one", "CdP₂ ends, before relaxing and in one cell of its face, in Cd, P at 0.3 Å, P₂ at 1.5 Å, P at 2.7 Å", "Al₂O₃ ends, before relaxing and in one cell of its face, in Al, AlO₃ at 0.8 Å, AlO₃ at 1.1 Å, Al₂ at 2.0 Å (the cut goes through a plane of Al₂, and leaves it partly filled, with Al)"], "other_endings": [], "bonding": "shortest distance across 2.23 Å (O–Cd, the film's atom first); contacts within 1.17 times their covalent radii and 0.7 Å of both atoms' shortest: O–Cd 3.6 per nm² at 2.23–2.30 Å, Al–P 2.4 per nm² at 2.40–2.51 Å", "structure": {"cell_A": [[5.17, 0.0, 0.0], [0.0, 16.207, 0.0], [0.0, 0.0, 48.0]], "symbols": "Cd P P P P Cd Cd P P P P Cd Cd P P P P Cd Cd P P P P Cd Cd P P P P Cd Cd P P P P Cd Cd P P P P Cd Cd P P P P Cd Cd P P P P Cd Cd P P P P Cd Cd P P P P Cd Cd P P P P Cd Al O Al O O Al O O O Al Al O O O Al Al O O O Al Al O O O Al Al O O O Al Al O O O Al Al O O O Al Al O O O Al Al O O O Al Al O Al O O Al O O O Al Al O O O Al Al O O O Al Al O O O Al Al O O O Al Al O Al O O Al O O O Al Al O O O Al Al O O O Al Al O O O Al Al O O O Al Al O O O Al Al O O O Al Al O O O Al Al O O O Al Al O Al O O Al O O O Al Al O O O Al Al O O O Al Al O O O Al Al O O O Al", "substrate_atoms": 72, "positions_from_the_learned_potential_A": [[2.79, 0.64, 6.92], [4.52, 2.5, 6.63], [3.41, 3.84, 7.92], [0.71, 1.5, 8.08], [1.79, 3.02, 9.18], [0.01, 4.85, 9.52], [2.59, 2.16, 11.42], [4.38, 0.32, 11.75], [3.36, 4.18, 12.87], [0.77, 1.23, 13.0], [1.79, 5.08, 14.12], [0.0, 3.24, 14.46], [2.59, 0.54, 16.38], [4.38, 2.38, 16.71], [3.36, 3.93, 17.83], [0.77, 1.48, 17.96], [1.79, 3.02, 19.08], [0.0, 4.86, 19.42], [2.75, 2.07, 21.23], [4.64, 0.32, 21.74], [3.15, 4.23, 22.64], [0.99, 1.35, 22.97], [1.74, 5.39, 23.92], [5.03, 3.5, 24.13], [2.79, 6.05, 6.92], [4.52, 7.9, 6.63], [3.41, 9.24, 7.92], [0.71, 6.9, 8.08], [1.79, 8.42, 9.18], [0.01, 10.25, 9.52], [2.59, 7.56, 11.42], [4.38, 5.72, 11.75], [3.36, 9.58, 12.87], [0.77, 6.63, 13.0], [1.79, 10.49, 14.12], [0.0, 8.64, 14.46], [2.59, 5.94, 16.38], [4.38, 7.79, 16.71], [3.36, 9.33, 17.83], [0.77, 6.88, 17.96], [1.79, 8.42, 19.08], [0.0, 10.26, 19.42], [2.57, 7.62, 21.26], [4.24, 5.71, 21.51], [3.32, 9.45, 22.87], [0.56, 6.76, 22.73], [1.34, 9.91, 23.67], [3.76, 7.23, 24.39], [2.79, 11.45, 6.92], [4.52, 13.3, 6.63], [3.41, 14.65, 7.92], [0.71, 12.3, 8.08], [1.79, 13.82, 9.18], [0.01, 15.65, 9.52], [2.59, 12.96, 11.42], [4.38, 11.12, 11.75], [3.36, 14.98, 12.87], [0.77, 12.03, 13.0], [1.79, 15.89, 14.12], [0.0, 14.05, 14.46], [2.59, 11.35, 16.38], [4.38, 13.19, 16.71], [3.36, 14.73, 17.83], [0.77, 12.28, 17.96], [1.79, 13.82, 19.08], [0.0, 15.67, 19.42], [2.49, 12.98, 21.46], [4.23, 11.09, 21.73], [3.6, 15.0, 22.89], [0.7, 11.86, 23.05], [2.18, 16.11, 24.14], [0.42, 13.99, 24.53], [1.33, 5.8, 41.11], [4.83, 5.56, 41.37], [4.72, 1.13, 41.05], [0.45, 2.78, 41.26], [1.22, 0.39, 41.23], [4.2, 3.84, 40.94], [3.3, 2.21, 41.12], [2.52, 4.64, 40.88], [3.93, 15.64, 40.93], [1.98, 15.34, 40.28], [1.76, 1.96, 40.3], [5.11, 1.16, 39.25], [0.8, 14.56, 39.14], [4.23, 3.95, 39.09], [2.46, 4.73, 39.02], [4.43, 15.7, 38.87], [0.96, 5.85, 39.0], [2.65, 0.22, 38.91], [1.68, 3.07, 38.77], [5.08, 2.56, 38.1], [4.68, 5.38, 37.88], [2.84, 4.86, 37.21], [3.64, 2.02, 37.08], [4.45, 15.75, 37.06], [2.57, 0.39, 37.07], [2.15, 3.17, 36.84], [1.09, 1.54, 36.82], [0.28, 4.01, 36.84], [1.88, 14.91, 36.67], [0.09, 14.41, 36.05], [4.82, 0.98, 35.79], [3.03, 0.49, 35.17], [1.25, 5.75, 35.02], [2.05, 3.28, 35.0], [0.18, 4.13, 35.01], [2.35, 15.01, 34.77], [3.86, 5.28, 34.76], [0.47, 15.85, 34.78], [4.66, 2.44, 34.61], [2.87, 1.94, 33.99], [2.43, 4.72, 33.73], [0.64, 4.23, 33.11], [1.44, 1.39, 32.96], [2.24, 15.13, 32.94], [0.37, 15.97, 32.94], [5.12, 2.54, 32.71], [4.06, 0.91, 32.7], [3.25, 3.38, 32.72], [4.85, 14.28, 32.55], [0.48, 5.68, 31.92], [2.62, 0.36, 31.67], [0.83, 16.07, 31.05], [3.15, 3.5, 30.88], [4.21, 5.13, 30.9], [5.02, 2.66, 30.88], [0.16, 14.36, 30.63], [1.68, 4.65, 30.62], [3.45, 15.23, 30.68], [2.48, 1.8, 30.48], [0.66, 1.3, 29.86], [0.23, 4.1, 29.6], [3.66, 3.59, 28.93], [4.4, 0.73, 28.81], [0.03, 14.48, 28.78], [3.38, 15.33, 28.88], [2.93, 1.9, 28.61], [1.87, 0.24, 28.58], [1.06, 2.73, 28.64], [0.1, 5.56, 28.41], [3.51, 4.95, 27.61], [0.5, 15.86, 27.5], [3.87, 15.37, 26.78], [2.02, 4.5, 26.78], [2.7, 1.97, 26.78], [1.06, 2.86, 26.84], [0.64, 5.66, 26.6], [4.85, 4.03, 26.35], [1.35, 14.51, 26.56], [0.18, 1.21, 26.32], [3.64, 0.77, 25.97], [3.91, 13.91, 41.11], [2.25, 13.67, 41.37], [2.13, 9.24, 41.05], [3.03, 10.88, 41.26], [3.81, 8.5, 41.23], [1.62, 11.95, 40.94], [0.71, 10.31, 41.12], [5.11, 12.75, 40.88], [1.35, 7.54, 40.93], [4.56, 7.23, 40.28], [4.35, 10.06, 40.3], [2.53, 9.26, 39.25], [3.39, 6.46, 39.14], [1.64, 12.06, 39.09], [5.05, 12.83, 39.02], [1.85, 7.6, 38.87], [3.55, 13.95, 39.0], [0.07, 8.32, 38.91], [4.27, 11.18, 38.77], [2.49, 10.67, 38.1], [2.1, 13.49, 37.88], [0.26, 12.96, 37.21], [1.05, 10.12, 37.08], [1.86, 7.65, 37.06], [5.16, 8.49, 37.07], [4.74, 11.27, 36.84], [3.67, 9.64, 36.82], [2.87, 12.11, 36.84], [4.47, 6.8, 36.67], [2.68, 6.31, 36.05], [2.24, 9.09, 35.79], [0.45, 8.59, 35.17], [3.83, 13.86, 35.02], [4.64, 11.39, 35.0], [2.76, 12.23, 35.01], [4.93, 6.9, 34.77], [1.28, 13.38, 34.76], [3.06, 7.75, 34.78], [2.08, 10.54, 34.61], [0.29, 10.04, 33.99], [5.02, 12.83, 33.73], [3.22, 12.33, 33.11], [4.02, 9.49, 32.96], [4.83, 7.02, 32.94], [2.96, 7.86, 32.94], [2.54, 10.64, 32.71], [1.47, 9.01, 32.7], [0.66, 11.48, 32.72], [2.27, 6.17, 32.55], [3.06, 13.78, 31.92], [0.04, 8.46, 31.67], [3.42, 7.97, 31.05], [0.56, 11.6, 30.88], [1.63, 13.23, 30.9], [2.44, 10.76, 30.88], [2.74, 6.27, 30.62], [4.25, 12.75, 30.65], [0.87, 7.11, 30.66], [5.06, 9.91, 30.5], [3.26, 9.41, 29.86], [2.81, 12.2, 29.63], [1.03, 11.7, 28.97], [1.83, 8.86, 28.82], [2.64, 6.4, 28.74], [0.81, 7.24, 28.85], [0.34, 10.0, 28.63], [4.49, 8.35, 28.6], [3.67, 10.87, 28.63], [2.69, 13.66, 28.5], [0.87, 13.0, 27.64], [3.14, 7.79, 27.49], [1.35, 7.41, 26.67], [4.57, 12.67, 26.61], [0.19, 10.15, 26.83], [3.66, 11.0, 26.81], [3.08, 13.7, 26.72], [2.21, 12.12, 26.5], [4.04, 6.5, 26.48], [3.0, 9.32, 26.39], [1.31, 9.17, 25.96]], "relaxed_positions_A": [[2.79, 0.64, 6.92], [4.52, 2.5, 6.63], [3.41, 3.84, 7.92], [0.71, 1.5, 8.08], [1.79, 3.02, 9.18], [0.01, 4.85, 9.52], [2.59, 2.16, 11.42], [4.38, 0.32, 11.75], [3.36, 4.18, 12.87], [0.77, 1.23, 13.0], [1.79, 5.08, 14.12], [0.0, 3.24, 14.46], [2.59, 0.54, 16.38], [4.38, 2.38, 16.71], [3.36, 3.93, 17.83], [0.77, 1.48, 17.96], [1.79, 3.02, 19.08], [0.0, 4.86, 19.42], [2.75, 2.06, 21.24], [4.63, 0.3, 21.76], [3.16, 4.22, 22.69], [0.98, 1.36, 22.97], [1.75, 5.41, 23.94], [5.05, 3.47, 24.17], [2.79, 6.05, 6.92], [4.52, 7.9, 6.63], [3.41, 9.24, 7.92], [0.71, 6.9, 8.08], [1.79, 8.42, 9.18], [0.01, 10.25, 9.52], [2.59, 7.56, 11.42], [4.38, 5.72, 11.75], [3.36, 9.58, 12.87], [0.77, 6.63, 13.0], [1.79, 10.49, 14.12], [0.0, 8.64, 14.46], [2.59, 5.94, 16.38], [4.38, 7.79, 16.71], [3.36, 9.33, 17.83], [0.77, 6.88, 17.96], [1.79, 8.42, 19.08], [0.0, 10.26, 19.42], [2.58, 7.62, 21.26], [4.24, 5.69, 21.52], [3.29, 9.45, 22.89], [0.55, 6.75, 22.73], [1.31, 9.88, 23.69], [3.77, 7.29, 24.42], [2.79, 11.45, 6.92], [4.52, 13.3, 6.63], [3.41, 14.65, 7.92], [0.71, 12.3, 8.08], [1.79, 13.82, 9.18], [0.01, 15.65, 9.52], [2.59, 12.96, 11.42], [4.38, 11.12, 11.75], [3.36, 14.98, 12.87], [0.77, 12.03, 13.0], [1.79, 15.89, 14.12], [0.0, 14.05, 14.46], [2.59, 11.35, 16.38], [4.38, 13.19, 16.71], [3.36, 14.73, 17.83], [0.77, 12.28, 17.96], [1.79, 13.82, 19.08], [0.0, 15.67, 19.42], [2.48, 12.94, 21.48], [4.24, 11.07, 21.74], [3.58, 14.99, 22.93], [0.67, 11.84, 23.08], [2.16, 16.12, 24.17], [0.39, 13.96, 24.57], [1.32, 5.81, 41.13], [4.83, 5.57, 41.39], [4.71, 1.14, 41.07], [0.44, 2.79, 41.28], [1.22, 0.4, 41.25], [4.2, 3.85, 40.96], [3.29, 2.22, 41.14], [2.52, 4.65, 40.9], [3.93, 15.65, 40.95], [1.97, 15.34, 40.3], [1.76, 1.97, 40.32], [5.11, 1.17, 39.27], [0.8, 14.57, 39.16], [4.22, 3.96, 39.11], [2.46, 4.74, 39.04], [4.43, 15.71, 38.89], [0.96, 5.86, 39.02], [2.65, 0.23, 38.93], [1.68, 3.08, 38.79], [5.07, 2.57, 38.12], [4.68, 5.39, 37.9], [2.84, 4.87, 37.23], [3.63, 2.02, 37.1], [4.44, 15.76, 37.08], [2.57, 0.4, 37.09], [2.15, 3.17, 36.86], [1.08, 1.54, 36.84], [0.28, 4.01, 36.86], [1.88, 14.91, 36.69], [0.09, 14.42, 36.07], [4.82, 0.99, 35.81], [3.03, 0.5, 35.19], [1.24, 5.76, 35.04], [2.05, 3.29, 35.02], [0.17, 4.13, 35.03], [2.34, 15.02, 34.79], [3.86, 5.28, 34.78], [0.47, 15.86, 34.8], [4.66, 2.44, 34.63], [2.87, 1.95, 34.01], [2.43, 4.73, 33.75], [0.63, 4.24, 33.13], [1.43, 1.4, 32.98], [2.24, 15.13, 32.96], [0.37, 15.97, 32.96], [5.12, 2.55, 32.73], [4.05, 0.92, 32.72], [3.24, 3.39, 32.74], [4.85, 14.29, 32.57], [0.47, 5.69, 31.94], [2.62, 0.36, 31.69], [0.83, 16.08, 31.07], [3.14, 3.51, 30.9], [4.21, 5.13, 30.92], [5.02, 2.66, 30.9], [0.16, 14.37, 30.65], [1.67, 4.66, 30.64], [3.45, 15.23, 30.7], [2.47, 1.81, 30.5], [0.66, 1.31, 29.88], [0.23, 4.11, 29.63], [3.65, 3.6, 28.95], [4.4, 0.74, 28.83], [0.03, 14.49, 28.8], [3.38, 15.34, 28.9], [2.93, 1.91, 28.63], [1.87, 0.25, 28.6], [1.06, 2.74, 28.66], [0.1, 5.57, 28.43], [3.51, 4.96, 27.62], [0.5, 15.87, 27.51], [3.86, 15.39, 26.81], [2.02, 4.52, 26.79], [2.7, 1.99, 26.81], [1.06, 2.86, 26.86], [0.63, 5.66, 26.63], [4.85, 4.03, 26.39], [1.34, 14.51, 26.58], [0.19, 1.21, 26.35], [3.64, 0.78, 25.99], [3.91, 13.91, 41.13], [2.24, 13.68, 41.39], [2.13, 9.25, 41.07], [3.03, 10.89, 41.28], [3.8, 8.5, 41.25], [1.61, 11.96, 40.96], [0.71, 10.32, 41.14], [5.1, 12.75, 40.9], [1.34, 7.55, 40.95], [4.56, 7.24, 40.3], [4.34, 10.07, 40.32], [2.52, 9.27, 39.27], [3.38, 6.46, 39.16], [1.64, 12.06, 39.11], [5.04, 12.84, 39.04], [1.84, 7.6, 38.89], [3.54, 13.96, 39.02], [0.06, 8.33, 38.93], [4.26, 11.19, 38.79], [2.49, 10.68, 38.12], [2.09, 13.49, 37.9], [0.25, 12.97, 37.23], [1.05, 10.13, 37.1], [1.86, 7.66, 37.08], [5.15, 8.5, 37.09], [4.73, 11.28, 36.86], [3.67, 9.65, 36.84], [2.86, 12.12, 36.86], [4.46, 6.81, 36.69], [2.67, 6.31, 36.07], [2.23, 9.1, 35.81], [0.44, 8.6, 35.19], [3.83, 13.86, 35.04], [4.63, 11.4, 35.02], [2.76, 12.24, 35.03], [4.93, 6.91, 34.79], [1.27, 13.39, 34.78], [3.05, 7.75, 34.8], [2.07, 10.55, 34.63], [0.28, 10.05, 34.01], [5.01, 12.83, 33.75], [3.22, 12.34, 33.13], [4.02, 9.5, 32.98], [4.82, 7.03, 32.96], [2.95, 7.87, 32.96], [2.53, 10.65, 32.73], [1.47, 9.02, 32.72], [0.66, 11.49, 32.74], [2.26, 6.18, 32.57], [3.06, 13.79, 31.94], [0.03, 8.47, 31.69], [3.41, 7.97, 31.07], [0.56, 11.61, 30.9], [1.62, 13.24, 30.92], [2.43, 10.77, 30.9], [2.74, 6.28, 30.63], [4.25, 12.76, 30.67], [0.87, 7.12, 30.68], [5.05, 9.91, 30.52], [3.25, 9.42, 29.88], [2.81, 12.21, 29.65], [1.03, 11.7, 29.0], [1.83, 8.87, 28.84], [2.64, 6.41, 28.76], [0.81, 7.25, 28.86], [0.34, 10.01, 28.65], [4.48, 8.36, 28.63], [3.66, 10.88, 28.65], [2.69, 13.67, 28.52], [0.86, 13.01, 27.66], [3.13, 7.79, 27.52], [1.34, 7.42, 26.72], [4.57, 12.68, 26.63], [0.19, 10.16, 26.86], [3.67, 11.01, 26.83], [3.07, 13.71, 26.74], [2.21, 12.13, 26.52], [4.03, 6.51, 26.49], [3.01, 9.32, 26.42], [1.31, 9.19, 25.98]], "largest_force_eV_per_A": 0.027}, "notes_on_the_results": {"warnings": ["Al₂O₃'s bare levels, and so the dipole, are those of its partly filled plane, and may be far from a real surface's. So may the line-up, where the crystals hardly bond.", "The joined cell has rearranged, moving an atom of Cd in CdP₂ by 2.0 Å, and another search could end elsewhere."]}, "run_times": ["structure search with the learned potential PET-MAD and D3 (232 atoms): 599 s on 16 vCPUs (Intel Xeon).", "r²SCAN+rVV10 potentials and edges of a bulk crystal in our DFT code, 2 runs (10 to 12 atoms): 7 to 8 s each on 16 vCPUs (AMD EPYC).", "HSE06 band edges of a bulk crystal in our DFT code, 2 runs (10 to 12 atoms): 13 to 20 s each on 16 vCPUs (AMD EPYC, Intel Xeon).", "r²SCAN+rVV10 relaxation of a slab in our DFT code, 3 runs (72 to 232 atoms): 114 to 913 s each on 16 vCPUs (AMD EPYC).", "r²SCAN+rVV10 single point of a slab in our DFT code, 3 runs (72 to 232 atoms): 64 to 299 s each on 16 vCPUs (AMD EPYC)."]}